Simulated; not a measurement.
{"formula": "Na4SnSi2Se6", "space_group": "C2", "property": "band gap", "method": {"name": "HSE06, without phonons or spin–orbit coupling, but for the values that name the coupling", "program": "dft", "known_error": "In our tests on 150 semiconductors to which it gave 1 to 4 eV, HSE06 missed the measured gap by 0.3 eV on average, and was up to about 1 eV too narrow in ionic ones."}, "notes": ["HSE06's band edges were sought on its k-mesh, at points where the ground state's bands lie at or near their edges, and where its own levels pointed to a narrower gap. So a place that symmetry doesn't fix is usually taken from those bands, and is only rough.", "The change that spin–orbit coupling makes to the gap is from HSE06 made self-consistent with it.", "In our tests on 16 gaps under 4 eV, HSE06 with the coupling was 0.2 eV narrower than measured on average, and it can be 1 eV narrower in an ionic crystal.", "Coordinates of k are in the reciprocal axes of the conventional cell."], "values": {"band_gap_eV": 2.33, "gap_type": "indirect", "valence_top_at": "near k = (0, 0.33, 0.5)", "conduction_bottom_at": "near k = (0.32, 1, −0.21)", "least_direct_gap_eV": 2.44, "least_direct_gap_at": "zone-boundary point k = (0, 0, 0.5)", "band_gap_with_spin_orbit_eV": 2.21, "least_direct_gap_with_spin_orbit_eV": 2.41}, "structure": {"cell": {"a": 7.045, "b": 12.192, "c": 7.917, "beta": 107.39}, "sites": [["Na", "2a", 0, 0, 0], ["Na", "2a", 0, 0.3246, 0], ["Na", "2a", 0, 0.6518, 0], ["Na", "2b", 0, 0.4917, 0.5], ["Sn", "2b", 0, 0.1609, 0.5], ["Si", "4c", 0.0502, 0.8256, 0.6541], ["Se", "4c", 0.228, 0.8243, 0.255], ["Se", "4c", 0.237, 0.671, 0.7446], ["Se", "4c", 0.2351, 0.9803, 0.7472]], "relaxed_in": "r²SCAN", "starting_structure": "a guess, made by putting other elements into another crystal's structure, and relaxing or resizing it with learned potentials"}, "ground_state": {"method": "r²SCAN", "program": "dft", "energy_above_hull_meV_per_atom": 0, "band_gap_eV": 2.01, "band_gap_with_spin_orbit_eV": 1.89, "magnetic_order": "none"}, "run_times": {"this_property": ["HSE06 single point with band energies, 2 runs (13 atoms): 31 s (18 k-points, bands at 2 k-points) and 43 s (30 k-points, bands at 6 k-points) on 16 vCPUs (Intel Xeon).", "HSE06+SOC single point with band energies (13 atoms, 18 k-points, bands at 2 k-points): 80 s on 32 vCPUs (Intel Xeon).", "Together these used 62 vCPU-minutes."]}}